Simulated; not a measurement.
{"material": "Pm-3m Sc₃InN(100) on Fddd Ag₂SeO₄(001)", "family": "metals on semiconductors and insulators", "design": {"substrate": "Ag2SeO4", "film": "Sc3InN", "fit": 1}, "method": "One abrupt interface between two stoichiometric slabs in vacuum, at 0 K, with the film strained to the substrate. Indices are on the axes of each space group's standard setting. Each crystal was relaxed beforehand in r²SCAN+rVV10 in VASP. The learned potential PET-MAD ranked its faces and endings, and with D3 chose the arrangement, and but for magnetic metals and some other magnets set the film's thinning and inner displacements and each slab's far face, which DFT holds as they are. r²SCAN+rVV10 in our DFT code (PAW, 480 eV, dipole correction) relaxed up to 6 Å on each side of the interface, and the same atoms of each slab alone, for up to three pairs of endings. The values are those of the pair with the highest work of separation less the cost of its two cuts, which is the potential's less what the bare slabs gain in DFT. Band edges are those of the unstrained bulk crystals in HSE06, plus any spin–orbit shift from r²SCAN in VASP, lined up by the atoms' potentials in each slab's middle, and followed to the interface along any field there.", "check_against_measurements": {"summary": "The barriers were compared with published measurements on 249 pairs, whatever face was measured and with a pair's two barriers related by its measured gap, and were 0.45 eV off for electrons and 0.53 for holes (root mean square), with the largest misses on wide gaps. Their differences between two substrates under one metal beat predicting none, though for electrons only narrowly without the gaps of over 5 eV, but those between two metals on one substrate didn't: they were 0.44 eV off against 0.38, though 70% of those measured at 0.2 eV or more had the right sign. The works were compared with those of 62 pairs, mostly from liquid drops on ceramics or glass and then raised by 28% (the median by which the solid metals' calculated surface energies exceed their liquids' measured surface tensions), and were 0.76 J/m² too high on average, most of all on nitrides, SiC and diamond, and their differences were worse than predicting none (1.04 against 0.54 J/m²). The dipole is unchecked. Where two metals' barriers were calculated to differ by 0.65 eV or more, the measured difference was typically a third of that, so a ranking of metals is the calculation's, and may not hold in real contacts. The 25 electron barriers that were calculated at 0.6 eV or less, with 1.5 eV or more for holes, were 0.5 eV too low on average. About a fifth of the library was added after this comparison: most of its magnets, ordered alloys and semimetals, every crystal of over 24 atoms, and those with Pr, Nd or a noble gas. Eleven electron barriers with those metals, seven of them Cr's, were then 0.77 eV off, or 0.43 without Cr on BN, which was 2.2 eV too low. Three more were stopped unfinished.", "properties": {"electron barrier": {"bar": "missed, with an error in a change of substrate of 0.63 eV, against a bar of 0.40 and 1.31 for predicting no change", "least_change_taken_as_resolved": "0.65 eV"}, "hole barrier": {"bar": "missed, with an error in a change of substrate of 0.80 eV, against a bar of 0.40 and 1.71 for predicting no change", "least_change_taken_as_resolved": "0.8 eV"}}, "failed": {"a barrier's change between two metals on one substrate": "an error of 0.44 eV, against a bar of 0.40 and 0.38 for predicting no change", "work of separation": "an error in a change of 1.04 J/m², against a bar of 0.45 and 0.54 for predicting no change"}}, "known_limit": "Against measurements of liquid metals on crystals with a gap, this method's works of separation did worse than predicting no change. They are those of ideal, clean faces, and can be many times the measured ones, above all on diamond, SiC and nitrides. Our DFT code often warns that a k-mesh, which is shifted off Γ, lacks the crystal's symmetry. For 107 bulk crystals with that warning, the HSE06 gaps were within 0.1 eV of VASP's. Its effect on the slabs is untested.", "warnings": ["Nothing tests how far the two crystals would react in time, or whether this interface could be grown. Other faces, endings or oxygen contents can give very different values."], "caution": "Some of these results are doubtful; see the notes after them.", "substrate": {"formula": "Ag2SeO4", "space_group": "Fddd", "lattice_lengths_A": [5.957, 10.39, 12.924], "face": "(001)", "cells_in_the_ending": 1, "outer_planes_before_relaxing": "O₂, Ag₂Se at 1.0 Å, O₂ at 1.9 Å", "on_the_relaxed_bare_face": "each element's outermost atom lies at a depth of 0.0 Å for O, 1.0 Å for Ag and 1.0 Å for Se", "hse06_gap_eV": 2.03, "r2scan_rvv10_gap_without_spin_orbit_coupling_eV": 0.72, "spin_orbit_coupling_included": true, "bare_ionisation_energy_eV": 6.97, "bare_electron_affinity_eV": 4.94}, "film": {"formula": "Sc3InN", "space_group": "Pm-3m", "lattice_lengths_A": [4.453, 4.453, 4.453], "face": "(100)", "cells_in_the_ending": 1, "outer_planes_before_relaxing": "Sc₂N, ScIn at 2.2 Å", "on_the_relaxed_bare_face": "each element's outermost atom lies at a depth of 0.0 Å for Sc, 0.2 Å for N and 2.3 Å for In", "note": "The lattice lengths are the unstrained crystal's, and the bare levels the strained film's.", "bare_work_function_eV": 3.34}, "fit": "5 cells of Sc₃InN(100) on 3 of Ag₂SeO₄(001), with [011] along [110], in 92.8 Å² and 222 atoms; the film is strained by −1.5% and −4.9% in the plane and +2.5% along its normal", "values": {"electron_barrier_eV": 0.51, "hole_barrier_eV": 1.53, "work_of_separation_J_per_m2": 5.25, "shortest_distance_across_A": 2.01, "interface_dipole_eV": -2.11}, "standard_errors": {"electron_barrier_eV": 0.2, "hole_barrier_eV": 0.2, "interface_dipole_eV": 0.2}, "definitions": {"electron_barrier_eV": "The substrate's conduction edge less the Fermi level.", "hole_barrier_eV": "The Fermi level less the substrate's valence edge.", "work_of_separation_J_per_m2": "The energy to part the interface into two relaxed slabs, with the film still strained.", "shortest_distance_across_A": "The shortest distance between an atom of the substrate and one of the film.", "interface_dipole_eV": "How far joining raises the film's levels against the substrate's, from where a common vacuum level puts them.", "standard_errors": "Rough allowances for tied endings, a field in a slab, charge in r²SCAN's bands or a semimetal's gap on the k-mesh. They aren't statistical, and leave out the method's own error."}, "search": ["the learned potential PET-MAD, with D3's dispersion, relaxed 32 placings of 2 pairs of endings, and has a work of separation of 5.30 J/m² for this one", "Ag₂SeO₄ ends, before relaxing and in one cell of its face, in O₂, Ag₂Se at 1.0 Å, O₂ at 1.9 Å", "Sc₃InN ends, before relaxing and in one cell of its face, in Sc₂N, ScIn at 2.2 Å"], "other_endings": [], "bonding": "shortest distance across 2.01 Å (Sc–O, the film's atom first); contacts within 1.17 times their covalent radii and 0.7 Å of both atoms' shortest: Sc–O 20.5 per nm² at 2.01–2.27 Å, Sc–Ag 1.1 per nm² at 2.84 Å", "structure": {"cell_A": [[2.979, 5.195, 0.0], [-14.893, 5.195, 0.0], [0.0, 0.0, 48.0]], "symbols": "O O Ag Ag Se O O O O Ag Ag Se O O O O Ag Ag Se O O O O Ag Ag Se O O O O Ag Ag Se O O O O Ag Ag Se O O O O Ag Ag Se O O O O Ag Ag Se O O O O Ag Ag Se O O O O Ag Ag Se O O O O Ag Ag Se O O O O Ag Ag Se O O O O Ag Ag Se O O O O Ag Ag Se O O O O Ag Ag Se O O O O Ag Ag Se O O O O Ag Ag Se O O O O Ag Ag Se O O O O Ag Ag Se O O O O Ag Ag Se O O O O Ag Ag Se O O Sc In Sc Sc N Sc In Sc Sc N Sc In Sc Sc N Sc In Sc Sc N Sc In Sc Sc N Sc In Sc Sc N Sc In Sc Sc N Sc In Sc Sc N Sc In Sc Sc N Sc In Sc Sc N Sc In Sc Sc N Sc In Sc Sc N Sc In Sc Sc N Sc In Sc Sc N Sc In Sc Sc N", "substrate_atoms": 147, "positions_from_the_learned_potential_A": [[-9.88, 4.18, 6.6], [-8.0, 6.23, 6.6], [-8.86, 8.54, 7.59], [-6.03, 7.07, 7.59], [-8.94, 5.2, 7.5], [-3.96, 6.18, 8.44], [-10.94, 9.42, 8.44], [-6.5, 6.81, 9.92], [-8.39, 8.78, 9.93], [-10.48, 9.66, 10.78], [-4.42, 5.93, 10.79], [-7.45, 7.79, 10.86], [-9.49, 3.59, 11.81], [-8.38, 6.8, 11.81], [-9.87, 9.4, 13.12], [-5.02, 6.19, 13.12], [-8.94, 3.3, 14.08], [-8.94, 7.09, 14.08], [-5.96, 5.2, 14.08], [-6.89, 6.19, 15.04], [-10.98, 4.2, 15.04], [-9.49, 6.8, 16.36], [-8.38, 3.59, 16.36], [-10.43, 4.49, 17.31], [-7.45, 5.9, 17.31], [-10.43, 7.79, 17.31], [-9.49, 8.79, 18.27], [-5.4, 6.8, 18.27], [-9.87, 4.2, 19.59], [-8.0, 6.19, 19.59], [-8.94, 8.5, 20.54], [-5.96, 7.09, 20.54], [-8.94, 5.2, 20.54], [-3.91, 6.19, 21.5], [-10.98, 9.4, 21.5], [-6.51, 6.8, 22.82], [-8.38, 8.79, 22.82], [-10.51, 9.44, 23.7], [-4.32, 5.91, 23.74], [-7.36, 7.89, 23.74], [-9.39, 3.84, 24.51], [-8.27, 7.06, 24.87], [-9.78, 8.35, 27.36], [-5.21, 6.83, 25.69], [-8.41, 3.62, 26.84], [-9.07, 6.13, 27.13], [-5.9, 5.71, 26.75], [-6.61, 5.15, 29.56], [-10.69, 3.96, 29.6], [2.04, 4.18, 6.6], [-13.95, 6.23, 6.6], [0.07, 3.35, 7.59], [-11.99, 7.07, 7.59], [-0.0, 0.01, 7.5], [-9.92, 6.18, 8.44], [-2.0, 4.22, 8.44], [-12.46, 6.81, 9.92], [0.54, 3.59, 9.93], [-1.54, 4.46, 10.78], [-10.38, 5.93, 10.79], [1.49, 2.6, 10.86], [-12.47, 8.79, 11.81], [0.55, 1.6, 11.81], [-0.94, 4.2, 13.12], [-10.98, 6.19, 13.12], [-11.91, 8.5, 14.08], [0.0, 1.89, 14.08], [-11.91, 5.2, 14.08], [-12.85, 6.19, 15.04], [0.94, 4.2, 15.04], [-0.55, 1.6, 16.36], [-11.36, 8.79, 16.36], [1.49, 4.49, 17.31], [-13.4, 5.9, 17.31], [-1.49, 2.6, 17.31], [-0.55, 3.59, 18.27], [-11.36, 6.8, 18.27], [2.04, 4.2, 19.59], [-13.96, 6.19, 19.59], [-0.0, 3.3, 20.54], [-11.91, 7.09, 20.54], [0.0, 0.0, 20.54], [-9.87, 6.19, 21.5], [-2.04, 4.2, 21.5], [-12.47, 6.8, 22.82], [0.55, 3.59, 22.82], [-1.34, 4.51, 24.03], [-10.33, 6.12, 23.82], [1.45, 2.56, 23.76], [-12.44, 8.64, 24.76], [0.46, 1.63, 24.71], [-1.1, 4.35, 26.52], [-12.23, 5.11, 25.46], [-12.57, 9.03, 27.01], [-14.04, 6.36, 26.97], [-11.52, 4.29, 26.71], [-12.0, 5.43, 27.97], [-11.94, 8.24, 29.37], [-3.92, 4.18, 6.6], [-2.04, 6.23, 6.6], [-5.88, 3.35, 7.59], [-3.05, 1.87, 7.59], [-2.98, 5.2, 7.5], [-0.98, 0.99, 8.44], [-7.96, 4.22, 8.44], [-3.52, 1.61, 9.92], [-5.42, 3.59, 9.93], [-7.5, 4.46, 10.78], [-1.44, 0.74, 10.79], [-4.47, 2.6, 10.86], [-3.53, 3.59, 11.81], [-2.43, 6.8, 11.81], [-6.89, 4.2, 13.12], [-2.04, 0.99, 13.12], [-2.98, 3.3, 14.08], [-2.98, 7.09, 14.08], [-0.0, 5.2, 14.08], [-0.94, 6.19, 15.04], [-5.02, 4.2, 15.04], [-3.53, 6.8, 16.36], [-2.43, 3.59, 16.36], [-4.47, 4.49, 17.31], [-1.49, 5.9, 17.31], [-4.47, 7.79, 17.31], [-6.51, 3.59, 18.27], [-2.43, 1.6, 18.27], [-3.91, 4.2, 19.59], [-2.04, 6.19, 19.59], [-5.96, 3.3, 20.54], [-2.98, 1.89, 20.54], [-2.98, 5.2, 20.54], [-0.94, 0.99, 21.5], [-8.0, 4.2, 21.5], [-3.53, 1.6, 22.82], [-5.4, 3.59, 22.82], [-7.3, 4.56, 23.77], [-1.57, 0.75, 23.81], [-4.39, 2.66, 23.77], [-3.41, 3.67, 24.62], [-2.31, 6.85, 24.76], [-6.01, 4.27, 25.89], [-2.38, 1.23, 25.93], [-1.3, 2.48, 27.84], [-2.89, 7.22, 26.91], [0.18, 5.32, 27.16], [-2.39, 6.33, 29.36], [-4.45, 5.45, 27.71], [-3.92, 3.61, 41.4], [-2.43, 6.2, 41.33], [-3.32, 1.53, 39.17], [-6.0, 3.08, 39.17], [-3.91, 3.6, 39.15], [-3.91, 3.61, 36.9], [-2.43, 6.2, 36.87], [-3.32, 1.53, 34.63], [-6.0, 3.09, 34.63], [-3.92, 3.61, 34.63], [-3.92, 3.63, 32.3], [-2.4, 6.21, 32.46], [-3.35, 1.59, 29.77], [-6.01, 3.13, 29.92], [-3.9, 3.64, 30.19], [-9.28, 6.72, 41.4], [-10.77, 4.12, 41.33], [-8.68, 4.64, 39.17], [-11.36, 6.2, 39.17], [-9.28, 6.72, 39.15], [-9.28, 6.72, 36.9], [-10.77, 4.12, 36.87], [-8.68, 4.65, 34.63], [-11.36, 6.2, 34.63], [-9.28, 6.72, 34.63], [-9.32, 6.73, 32.27], [-10.77, 4.12, 32.45], [-8.69, 4.6, 29.67], [-11.35, 6.18, 29.79], [-9.31, 6.71, 30.13], [-5.11, 7.76, 41.4], [-6.6, 5.16, 41.33], [-4.51, 5.68, 39.17], [-7.19, 7.24, 39.17], [-5.11, 7.76, 39.15], [-5.11, 7.76, 36.9], [-6.6, 5.16, 36.87], [-4.51, 5.68, 34.63], [-7.19, 7.24, 34.63], [-5.11, 7.76, 34.63], [-5.09, 7.76, 32.31], [-6.6, 5.17, 32.47], [-4.53, 5.71, 29.68], [-7.2, 7.2, 29.99], [-5.1, 7.75, 30.18], [0.25, 4.65, 41.4], [-1.23, 2.04, 41.33], [0.85, 2.57, 39.17], [-1.83, 4.12, 39.17], [0.26, 4.64, 39.15], [0.26, 4.65, 36.9], [-1.23, 2.04, 36.87], [0.85, 2.57, 34.63], [-1.83, 4.13, 34.63], [0.25, 4.64, 34.63], [0.29, 4.68, 32.26], [-1.23, 2.07, 32.3], [0.92, 2.58, 29.85], [-1.87, 4.31, 29.93], [0.28, 4.67, 30.15], [-13.45, 5.68, 41.4], [-11.96, 8.28, 41.33], [-9.87, 8.8, 39.17], [2.34, 5.16, 39.17], [-13.45, 5.68, 39.15], [-13.45, 5.68, 36.9], [-11.96, 8.28, 36.87], [-9.87, 8.8, 34.63], [2.34, 5.17, 34.63], [-13.45, 5.68, 34.63], [-13.44, 5.64, 32.28], [-12.0, 8.27, 32.46], [-9.82, 8.84, 29.39], [2.38, 5.13, 29.73], [-13.49, 5.66, 30.2]], "relaxed_positions_A": [[-9.88, 4.18, 6.6], [-8.0, 6.23, 6.6], [-8.86, 8.54, 7.59], [-6.03, 7.07, 7.59], [-8.94, 5.2, 7.5], [-3.96, 6.18, 8.44], [-10.94, 9.42, 8.44], [-6.5, 6.81, 9.92], [-8.39, 8.78, 9.93], [-10.48, 9.66, 10.78], [-4.42, 5.93, 10.79], [-7.45, 7.79, 10.86], [-9.49, 3.59, 11.81], [-8.38, 6.8, 11.81], [-9.87, 9.4, 13.12], [-5.02, 6.19, 13.12], [-8.94, 3.3, 14.08], [-8.94, 7.09, 14.08], [-5.96, 5.2, 14.08], [-6.89, 6.19, 15.04], [-10.98, 4.2, 15.04], [-9.49, 6.8, 16.36], [-8.38, 3.59, 16.36], [-10.43, 4.49, 17.31], [-7.45, 5.9, 17.31], [-10.43, 7.79, 17.31], [-9.49, 8.79, 18.27], [-5.4, 6.8, 18.27], [-9.87, 4.2, 19.59], [-8.0, 6.19, 19.59], [-8.94, 8.5, 20.54], [-5.96, 7.09, 20.54], [-8.94, 5.2, 20.54], [-3.91, 6.19, 21.5], [-10.98, 9.4, 21.5], [-6.51, 6.8, 22.82], [-8.38, 8.79, 22.82], [-10.55, 9.29, 23.72], [-4.29, 5.9, 23.75], [-7.35, 7.9, 23.74], [-9.4, 3.88, 24.48], [-8.26, 7.06, 24.87], [-9.94, 8.69, 27.5], [-5.19, 6.91, 25.63], [-8.42, 3.8, 26.71], [-9.06, 6.34, 27.13], [-5.82, 5.86, 26.78], [-6.56, 5.08, 29.44], [-10.72, 3.91, 29.38], [2.04, 4.18, 6.6], [-13.95, 6.23, 6.6], [0.07, 3.35, 7.59], [-11.99, 7.07, 7.59], [-0.0, 0.01, 7.5], [-9.92, 6.18, 8.44], [-2.0, 4.22, 8.44], [-12.46, 6.81, 9.92], [0.54, 3.59, 9.93], [-1.54, 4.46, 10.78], [-10.38, 5.93, 10.79], [1.49, 2.6, 10.86], [-12.47, 8.79, 11.81], [0.55, 1.6, 11.81], [-0.94, 4.2, 13.12], [-10.98, 6.19, 13.12], [-11.91, 8.5, 14.08], [0.0, 1.89, 14.08], [-11.91, 5.2, 14.08], [-12.85, 6.19, 15.04], [0.94, 4.2, 15.04], [-0.55, 1.6, 16.36], [-11.36, 8.79, 16.36], [1.49, 4.49, 17.31], [-13.4, 5.9, 17.31], [-1.49, 2.6, 17.31], [-0.55, 3.59, 18.27], [-11.36, 6.8, 18.27], [2.04, 4.2, 19.59], [-13.96, 6.19, 19.59], [0.0, 3.3, 20.54], [-11.91, 7.09, 20.54], [0.0, 0.0, 20.54], [-9.87, 6.19, 21.5], [-2.04, 4.2, 21.5], [-12.47, 6.8, 22.82], [0.55, 3.59, 22.82], [-1.31, 4.55, 24.06], [-10.33, 6.13, 23.86], [1.43, 2.53, 23.75], [-12.49, 8.61, 24.8], [0.4, 1.61, 24.67], [-0.98, 4.23, 26.43], [-12.31, 5.05, 25.39], [-12.41, 9.15, 27.05], [-13.9, 6.49, 26.92], [-11.59, 4.4, 26.72], [-11.7, 5.86, 27.68], [-11.96, 8.17, 29.42], [-3.92, 4.18, 6.6], [-2.04, 6.23, 6.6], [-5.88, 3.35, 7.59], [-3.05, 1.87, 7.59], [-2.98, 5.2, 7.5], [-0.98, 0.99, 8.44], [-7.96, 4.22, 8.44], [-3.52, 1.61, 9.92], [-5.42, 3.59, 9.93], [-7.5, 4.46, 10.78], [-1.44, 0.74, 10.79], [-4.47, 2.6, 10.86], [-3.53, 3.59, 11.81], [-2.43, 6.8, 11.81], [-6.89, 4.2, 13.12], [-2.04, 0.99, 13.12], [-2.98, 3.3, 14.08], [-2.98, 7.09, 14.08], [0.0, 5.2, 14.08], [-0.94, 6.19, 15.04], [-5.02, 4.2, 15.04], [-3.53, 6.8, 16.36], [-2.43, 3.59, 16.36], [-4.47, 4.49, 17.31], [-1.49, 5.9, 17.31], [-4.47, 7.79, 17.31], [-6.51, 3.59, 18.27], [-2.43, 1.6, 18.27], [-3.91, 4.2, 19.59], [-2.04, 6.19, 19.59], [-5.96, 3.3, 20.54], [-2.98, 1.89, 20.54], [-2.98, 5.2, 20.54], [-0.94, 0.99, 21.5], [-8.0, 4.2, 21.5], [-3.53, 1.6, 22.82], [-5.4, 3.59, 22.82], [-7.26, 4.57, 23.82], [-1.6, 0.69, 23.83], [-4.38, 2.67, 23.76], [-3.4, 3.69, 24.59], [-2.29, 6.89, 24.78], [-5.96, 4.38, 25.98], [-2.41, 1.22, 25.96], [-1.28, 2.41, 27.78], [-2.93, 7.42, 26.92], [0.22, 5.24, 27.15], [-2.33, 6.26, 29.37], [-4.33, 5.62, 27.68], [-3.89, 3.53, 41.39], [-2.4, 6.13, 41.32], [-3.29, 1.45, 39.16], [-5.97, 3.01, 39.16], [-3.89, 3.53, 39.13], [-3.89, 3.53, 36.88], [-2.4, 6.13, 36.86], [-3.29, 1.45, 34.62], [-5.97, 3.01, 34.62], [-3.89, 3.53, 34.62], [-3.88, 3.57, 32.29], [-2.38, 6.14, 32.45], [-3.33, 1.52, 29.81], [-5.98, 3.07, 29.9], [-3.88, 3.59, 30.17], [-9.25, 6.65, 41.39], [-10.74, 4.05, 41.32], [-8.65, 4.57, 39.16], [-11.33, 6.13, 39.16], [-9.25, 6.65, 39.13], [-9.25, 6.65, 36.88], [-10.74, 4.05, 36.86], [-8.65, 4.57, 34.62], [-11.34, 6.13, 34.62], [-9.25, 6.65, 34.62], [-9.28, 6.62, 32.27], [-10.75, 4.03, 32.47], [-8.66, 4.54, 29.58], [-11.34, 6.04, 29.68], [-9.27, 6.6, 30.14], [-5.08, 7.69, 41.39], [-6.57, 5.09, 41.32], [-4.48, 5.61, 39.16], [-7.16, 7.17, 39.16], [-5.08, 7.68, 39.13], [-5.08, 7.69, 36.88], [-6.57, 5.09, 36.86], [-4.48, 5.61, 34.62], [-7.17, 7.17, 34.62], [-5.08, 7.69, 34.62], [-5.09, 7.71, 32.29], [-6.57, 5.1, 32.48], [-4.49, 5.65, 29.68], [-7.18, 7.14, 29.91], [-5.09, 7.71, 30.16], [0.28, 4.57, 41.39], [-1.21, 1.97, 41.32], [0.88, 2.49, 39.16], [-1.8, 4.05, 39.16], [0.28, 4.57, 39.13], [0.28, 4.57, 36.88], [-1.21, 1.97, 36.86], [0.88, 2.49, 34.62], [-1.8, 4.05, 34.62], [0.28, 4.57, 34.62], [0.3, 4.59, 32.27], [-1.2, 1.99, 32.3], [0.96, 2.49, 29.84], [-1.83, 4.24, 29.88], [0.31, 4.59, 30.16], [-13.42, 5.61, 41.39], [-11.93, 8.2, 41.32], [-9.84, 8.73, 39.16], [2.37, 5.09, 39.16], [-13.42, 5.61, 39.13], [-13.42, 5.61, 36.88], [-11.93, 8.2, 36.86], [-9.84, 8.73, 34.62], [2.37, 5.09, 34.62], [-13.42, 5.61, 34.62], [-13.4, 5.57, 32.27], [-11.95, 8.2, 32.47], [-9.84, 8.66, 29.61], [2.42, 5.02, 29.78], [-13.41, 5.55, 30.17]], "largest_force_eV_per_A": 0.066}, "notes_on_the_results": {"warnings": ["The Fermi level has reached r²SCAN's own conduction band, whose carriers hold it back, so the barriers are less sure. The edges are read just behind the relaxed atoms.", "The joined cell has rearranged, moving an atom of O in Ag₂SeO₄ by 2.8 Å, and another search could end elsewhere.", "The crystals have begun to react or mix, and the values include that. These atoms have lost at least half of their shortest bonds to their own crystal, and are bonded to the other: 4 O of Ag₂SeO₄ (from Se to Sc), 1 Ag of Ag₂SeO₄ (from O to Sc) and 1 Se of Ag₂SeO₄ (from O to Sc).", "Alone, the slab of Ag₂SeO₄ has rearranged, moving an atom of O by 1.6 Å, much as in the joined cell. Its bare levels are that slab's, and the work is measured against it."]}, "run_times": ["structure search with the learned potential PET-MAD and D3 (222 atoms): 573 s on 16 vCPUs (AMD EPYC).", "r²SCAN+rVV10 potentials and edges of a bulk crystal in our DFT code (14 atoms): 7 s on 16 vCPUs (AMD EPYC).", "HSE06 band edges of a bulk crystal in our DFT code (14 atoms): 20 s on 16 vCPUs (AMD EPYC).", "r²SCAN+rVV10 relaxation of a slab in our DFT code, 3 runs (75 to 222 atoms): 141 to 1,990 s each on 16 vCPUs (AMD EPYC, Intel Xeon).", "r²SCAN+rVV10 single point of a slab in our DFT code (222 atoms): 302 s on 60 vCPUs (AMD EPYC).", "r²SCAN+rVV10 single point of a slab in our DFT code, 2 runs (75 to 147 atoms): 95 to 259 s each on 16 vCPUs (Intel Xeon)."]}